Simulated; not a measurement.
{"formula": "Ba(AsF6)F", "space_group": "P-1", "property": "dielectric response", "method": {"name": "r²SCAN perturbation theory, at 0 K", "program": "dft", "known_error": "In our tests against measurements, in r²SCAN, electronic permittivities of main-group and closed-shell compounds were typically 4% too high (65 crystals), and static ones under 20 were 4% off (85, mostly measured at room temperature)."}, "notes": ["The indices and the reflectance, at normal incidence, hold well below the gap and above the vibrations, and the polarisability is by Clausius and Mossotti's relation. A single permittivity is a mean over directions, and the single index and the reflectance follow from the mean electronic permittivity. The principal indices are listed lowest first, and the birefringence is their spread.", "Tensors have x along a and y in the plane of a and b, and a Born tensor is that of the atom at its site's listed position, with a row for each direction of the field. An element's sites are numbered in the structure's order.", "The listed frequencies are harmonic, at Γ and transverse, with each degenerate set given once. Stability away from Γ wasn't calculated.", "The remaining notes are on the crystal's structure and ground state.", "The gap of a halide in r²SCAN is typically 25 to 35% too narrow, by our tests."], "structure": {"cell": {"a": 4.75, "b": 7.469, "c": 7.633, "alpha": 106.83, "beta": 102.17, "gamma": 90.23}, "sites": [["Ba", "2i", 0.1691, 0.3368, 0.2783], ["As", "2i", 0.3543, 0.1872, 0.7902], ["F", "2i", 0.0882, 0.0642, 0.846], ["F", "2i", 0.1305, 0.1816, 0.5783], ["F", "2i", 0.212, 0.3956, 0.9007], ["F", "2i", 0.2851, 0.5809, 0.5994], ["F", "2i", 0.3776, 0.6884, 0.2565], ["F", "2i", 0.4258, 0.7995, 0.9905], ["F", "2i", 0.4899, 0.977, 0.6895]], "relaxed_in": "r²SCAN", "starting_structure": "a guess, made by putting other elements into another crystal's structure, and relaxing or resizing it with learned potentials"}, "values": {"static_permittivity": 7.29, "electronic_permittivity": 2.2, "ionic_permittivity": 5.09, "refractive_index": 1.48, "principal_refractive_indices": [1.464, 1.486, 1.495], "birefringence": 0.031, "reflectance_below_the_gap": 0.038, "electronic_polarisability_Å3_per_formula_unit": 8.6, "static_permittivity_tensor": [[7.79, -0.4, 0.35], [-0.4, 7.06, -0.25], [0.35, -0.25, 7.01]], "electronic_permittivity_tensor": [[2.23, 0, -0.01], [0, 2.15, 0.02], [-0.01, 0.02, 2.21]], "born_charges_e": [{"site": "Ba", "mean": 2.69, "tensor": [[2.98, 0.03, -0.02], [-0.02, 2.44, 0.12], [-0.08, 0.13, 2.66]]}, {"site": "As", "mean": 4.03, "tensor": [[3.97, -0.05, -0.11], [0.06, 4.04, 0], [0, -0.03, 4.08]]}, {"site": "F1", "mean": -0.92, "tensor": [[-1.03, -0.36, 0.12], [-0.35, -0.99, 0.03], [0.09, 0.01, -0.74]]}, {"site": "F2", "mean": -0.88, "tensor": [[-0.68, 0.05, -0.18], [0.05, -0.73, 0.25], [-0.18, 0.24, -1.22]]}, {"site": "F3", "mean": -0.91, "tensor": [[-0.82, 0.27, 0.16], [0.26, -1.05, -0.15], [0.15, -0.12, -0.87]]}, {"site": "F4", "mean": -1.3, "tensor": [[-1.73, 0.01, 0.02], [0, -0.87, -0.23], [0, -0.24, -1.31]]}, {"site": "F5", "mean": -0.89, "tensor": [[-1.01, -0.37, 0.09], [-0.39, -1.02, 0.09], [0.1, 0.12, -0.64]]}, {"site": "F6", "mean": -0.92, "tensor": [[-0.85, 0.06, -0.22], [0.04, -0.65, 0.1], [-0.23, 0.11, -1.26]]}, {"site": "F7", "mean": -0.9, "tensor": [[-0.82, 0.35, 0.13], [0.35, -1.17, -0.2], [0.14, -0.22, -0.71]]}], "infrared_active_frequencies_cm-1": [51, 65, 73, 89, 96, 101, 166, 240, 244, 250, 252, 280, 352, 357, 370, 372, 378, 390, 551, 571, 656, 675, 684, 692], "permittivity_that_each_adds": [1.17, 0.75, 0.48, 0.34, 0.66, 0.04, 0.25, 0.31, 0.12, 0.01, 0.05, 0.3, 0.01, 0.03, 0.01, 0.1, 0.08, 0.08, 0.0, 0.01, 0.04, 0.09, 0.07, 0.08], "other_optical_frequencies_cm-1": [54, 57, 77, 85, 87, 92, 100, 107, 127, 141, 244, 247, 250, 262, 304, 359, 365, 371, 374, 393, 402, 557, 559, 662, 678, 697, 704], "highest_polar_longitudinal_frequency_cm-1": 742}, "ground_state": {"method": "r²SCAN", "program": "dft", "energy_above_hull_meV_per_atom": 0, "magnetic_order": "none"}, "notes_on_the_results": {"notes": ["Of the 5.09 that the ions add to the mean permittivity, 1.17 comes from the vibration at 51 cm⁻¹ (kinetic energy 45% Ba, 39% F and 15% As), 0.75 from that at 65 cm⁻¹ (54% F, 35% Ba and 11% As) and 0.66 from that at 96 cm⁻¹ (54% F and 37% Ba). The polar vibrations' mean frequency, weighted by what each adds and taken over inverse squares, is 77 cm⁻¹.", "The lowest optical vibration's kinetic energy is 45% Ba, 39% F and 15% As, and the highest one's 73% F and 27% As.", "The structure's symmetry forbids piezoelectricity."]}, "run_times": {"this_property": ["r²SCAN DFPT Γ-point phonons, permittivity and Born charges with their ground state (18 atoms, 45 k-points, further k-points of its own for the field's response): 59 s on 16 vCPUs (AMD EPYC)."]}}